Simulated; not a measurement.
{"formula": "GdTc2P2", "space_group": "I4/mmm", "property": "Bader charges", "method": {"name": "r²SCAN, with Bader's analysis of the density", "program": "our DFT code", "known_error": "In our tests on over 100 crystals, our DFT code's and VASP's mean charges of an element differed by 0.01 e in the median, and by about 0.3 e at most, in perchlorates, where our DFT code's match a calculation with all the electrons."}, "notes": ["A Bader charge is not an oxidation state: in a salt it's usually smaller, and in an alloy it also counts how the atoms share the space.", "Our own script averages the atoms' charges, and gives any maximum of the density on a bond between two like atoms of a non-metal or metalloid to those atoms.", "Electrons between the atoms, as in an electride, count as an atom's unless the density has a maximum there.", "The remaining notes are on the crystal's structure and ground state.", "r²SCAN can choose the wrong magnetic order in a metal."], "caution": "The crystal's structure or ground state is in some doubt; see the notes after the results.", "structure": {"cell": {"a": 4.136, "c": 9.587}, "sites": [["Gd", "2a", 0, 0, 0], ["Tc", "4d", 0, 0.5, 0.25], ["P", "4e", 0, 0, 0.3663]], "relaxed_in": "r²SCAN", "starting_structure": "a guess, made by putting other elements into another crystal's structure, and relaxing or resizing it with learned potentials"}, "values": {"mean_charges_e": {"Gd": 1.58, "Tc": -0.05, "P": -0.74}, "mean_basin_volumes_Å3": {"Gd": 16.7, "Tc": 16.2, "P": 16.5}}, "ground_state": {"method": "r²SCAN", "program": "our DFT code", "energy_above_hull_meV_per_atom": 22, "magnetic_order": "ferromagnetic", "kind_of_order_is_decided_in_this_method": false}, "notes_on_the_results": {"notes": ["The remaining notes are on the crystal's structure and ground state.", "The magnetic order is undecided, since the lowest states are too close to rank with confidence."]}, "run_times": {"this_property": ["Our DFT code, r²SCAN single point with Bader charges (5 atoms, 1,152 k-points, spin-polarised): 21 s on 4 vCPUs (AMD EPYC)."]}}